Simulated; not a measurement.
{"formula": "At2Cl", "space_group": "C2", "property": "orbital make-up of the electronic states", "method": {"name": "r²SCAN+rVV10, with Löwdin's projections of the states", "program": "our DFT code", "known_error": "In our tests on 61 crystals, our DFT code and VASP agreed within 0.05 eV on a centre and 1 point on a share nine times in ten, but another choice of orbitals often changes a share by 10 to 60% of itself, and typically moves a centre by 0.1 eV, or by 0.3 for an early metal's d and 0.7 for a metal's p."}, "notes": ["Our DFT code projects the states on free atoms' orbitals, made orthogonal by Löwdin's method, and our own script averages over energy, so counts and shares are approximate.", "A shell's centre is the mean energy of the middle 80% of its filled states, over all its element's atoms, and its marks are the means around their 10% and 90% points. Its count includes its share of the bonds, so a formally empty shell has one too.", "Energies are from the valence-band top, and states are counted down to −17 eV. A shell may have gaps between its marks, so its centre is a mean and needn't be a level. Weight in a distant band can pull a mark far out, and the centre too.", "The shares of the highest filled and the lowest empty state are means over any states that are degenerate with them. Those within 0.3 eV can differ, since a flatter band nearby can outweigh that state.", "The rest of the states lies in shells that aren't named, such as most elements' outer s, or in no orbital, as between the atoms.", "These states are calculated without spin–orbit coupling, which would split At 6p, and could mix or swap the make-up of the band edges.", "The remaining notes are on the crystal's structure and ground state.", "Nearly all the compounds of At from which the hull is built are copies of like elements' compounds, so a missing competing phase is likelier than usual.", "Spin–orbit coupling, left out unless a result names it, is strong in At. In our r²SCAN tests it raised four astatides' formation energies by 0.2 eV per At atom, lowered KAtF₄'s by as much, and narrowed the astatides' gaps by up to 0.9 eV.", "The gap in r²SCAN+rVV10 is typically 20 to 30% too narrow, by our tests.", "With spin–orbit coupling a gap in r²SCAN+rVV10 is usually too narrow, so it needn't be nearer the real one than the gap without."], "caution": "The crystal's structure or ground state is in some doubt; see the notes after the results.", "values": {"filled_shells": {"At 6p": {"electrons_per_atom": 4.8, "centre_eV": -1.68, "lower_mark_eV": -4.5, "upper_mark_eV": -0.2}, "Cl 3p": {"electrons_per_atom": 5.3, "centre_eV": -3.0, "lower_mark_eV": -4.9, "upper_mark_eV": -1.2}}, "shares_within_0.3_eV_of_the_valence_band_top_percent": {"At 6p": 85, "Cl 3p": 14, "the rest": 1}, "shares_within_0.3_eV_of_the_conduction_band_bottom_percent": {"At 6p": 81, "Cl 3p": 13, "the rest": 6}, "shares_of_the_highest_filled_state_percent": {"At 6p": 73, "Cl 3p": 26, "the rest": 1}, "shares_of_the_lowest_empty_state_percent": {"At 6p": 82, "Cl 3p": 11, "the rest": 7}}, "structure": {"cell": {"a": 7.159, "b": 5.36, "c": 12.743, "beta": 102.45}, "sites": [["At", "2a", 0, 0, 0], ["At", "2b", 0, 0.2784, 0.5], ["At", "4c", 0.0739, 0.6235, 0.1796], ["Cl", "4c", 0.1604, 0.2552, 0.3324]], "relaxed_in": "r²SCAN+rVV10", "starting_structure": "a guess, made by putting other elements into another crystal's structure, with its cell estimated from like compounds, by learned potentials and a fit to DFT's volumes"}, "ground_state": {"method": "r²SCAN+rVV10", "program": "our DFT code", "energy_above_hull_meV_per_atom": 16, "magnetic_order": "none"}, "notes_on_the_results": {"notes": ["The remaining notes are on the crystal's structure and ground state.", "The crystal's relaxation moved far from the starting structure."]}, "run_times": {"this_property": ["Our DFT code, r²SCAN+rVV10 single point with density of states (6 atoms, 108 k-points, 845-point k-mesh for the density of states): 39 s on 16 vCPUs (Intel Xeon)."]}}